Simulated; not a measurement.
{"series": "Adsorption of SiH4 on hydroxylated (0001) faces of semiconductors", "what_changes": "the compound", "about": "These values are gathered from the members' own records, and the series may have further members that aren't given here. A pair of members is compared in the methods that have both. The methods disagree on it if two put it in opposite orders, each by more than any stated margin, and it's otherwise too close to tell if one is within that margin. Signs are counted likewise. A percentage is null where the mean size is within the margin. Agreement between methods doesn't show that they're right.", "quantities": [{"quantity": "adsorption energy, in eV", "methods_and_checks": ["Plane-wave PAW DFT, with one adsorbate in a periodic slab's cell. A learned potential proposed the poses, r²SCAN+rVV10 relaxed the best, and the other functionals took its lowest structure, which they relaxed again on metals and left as it was elsewhere, so another form may be lower in them. Each value is for the lowest structure found in which the adsorbate stays whole, counted from the clean slab and the free adsorbate, and is negative for binding. A member that reacted in every start, or in effect in its lowest structure, is missing. Reactions weren't searched for and no barrier was calculated, so a member with no remark on a lower product may be only metastable too. Members can also differ in their cell, as each one's coverage shows, and unlike surfaces in their slab's thickness and in how fully they're ended."], "members": [{"member": "4H-SiC(0001), with one OH on each top Si atom", "note": "1.0 per nm²; no bond to the surface; its class is unchecked against measurements", "r²SCAN+rVV10": -0.2, "rev-vdW-DF2": -0.18, "RPBE-D3": -0.2, "HSE06-D3": -0.24, "ωB97M-V": -0.23}, {"member": "AlN(0001), with OH on three in four of the top Al atoms and H₂O on the rest", "note": "1.0 per nm²; no bond to the surface; counted from a metastable form of the clean slab; its class is unchecked against measurements", "r²SCAN+rVV10": -0.22, "rev-vdW-DF2": -0.19, "RPBE-D3": -0.21, "HSE06-D3": -0.26, "ωB97M-V": -0.24}, {"member": "GaN(0001), with OH on three in four of the top Ga atoms and H₂O on the rest", "note": "1.0 per nm²; no bond to the surface; counted from a metastable form of the clean slab; the search also met a lower product of a reaction, at -0.76 eV in r²SCAN+rVV10; its class is unchecked against measurements", "r²SCAN+rVV10": -0.21, "rev-vdW-DF2": -0.18, "RPBE-D3": -0.19, "HSE06-D3": -0.24, "ωB97M-V": -0.23}, {"member": "hydroxylated wurtzite ZnO(0001), with 5.6 bridging OH per nm²", "note": "0.9 per nm²; Si bonded to the surface's O at 1.69 Å, with 3 Zn–O bonds of the slab opened; the search also met a lower product of a reaction, at -1.35 eV in r²SCAN+rVV10; its class is unchecked against measurements", "r²SCAN+rVV10": -0.86, "rev-vdW-DF2": -0.65, "RPBE-D3": -0.76, "HSE06-D3": -0.94, "ωB97M-V": -0.63}], "agreement": {"margin": 0.05, "all methods": {"on_each_member's_sign": {"agree": 4, "disagree": 0}, "on_each_pair's_order": {"agree": 3, "disagree": 0, "too_close_to_tell": 3}}, "rev-vdW-DF2 against r²SCAN+rVV10": {"on_each_member's_sign": {"agree": 4, "disagree": 0}, "on_each_pair's_order": {"agree": 3, "disagree": 0, "too_close_to_tell": 3}, "mean_difference": 0.0725, "mean_absolute_difference_as_percent_of_the_mean_size": 19.5, "mean_absolute_difference_in_changes_between_members_as_percent_of_their_mean_size": 28.6}, "RPBE-D3 against r²SCAN+rVV10": {"on_each_member's_sign": {"agree": 4, "disagree": 0}, "on_each_pair's_order": {"agree": 3, "disagree": 0, "too_close_to_tell": 3}, "mean_difference": 0.0325, "mean_absolute_difference_as_percent_of_the_mean_size": 8.7, "mean_absolute_difference_in_changes_between_members_as_percent_of_their_mean_size": 15.6}, "HSE06-D3 against r²SCAN+rVV10": {"on_each_member's_sign": {"agree": 4, "disagree": 0}, "on_each_pair's_order": {"agree": 3, "disagree": 0, "too_close_to_tell": 3}, "mean_difference": -0.0475, "mean_absolute_difference_as_percent_of_the_mean_size": 12.8, "mean_absolute_difference_in_changes_between_members_as_percent_of_their_mean_size": 7.5}, "ωB97M-V against r²SCAN+rVV10": {"on_each_member's_sign": {"agree": 4, "disagree": 0}, "on_each_pair's_order": {"agree": 3, "disagree": 0, "too_close_to_tell": 3}, "mean_difference": 0.04, "mean_absolute_difference_as_percent_of_the_mean_size": 20.1, "mean_absolute_difference_in_changes_between_members_as_percent_of_their_mean_size": 39.2}}}]}